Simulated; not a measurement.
{"formula": "EuB5O7F3", "space_group": "Cmc2_1", "property": "effective masses", "method": {"name": "r²SCAN without spin–orbit coupling or phonons, as the bare bands' conductivity masses, averaged over each edge's carriers at 300 K", "program": "The DFT code and BoltzTraP2 26.3.1", "known_error": "We have no test on magnets or on bands as narrow as its holes', whose masses depend strongly on the functional, and whose real carriers often hop as small polarons."}, "notes": ["A carrier's mass is the harmonic mean over directions.", "The distance to the next band is the least at one k-point, among the states within 0.1 eV of the edge.", "A density-of-states mass is that of one band with both spins which would hold as many carriers.", "Spin–orbit coupling on its heavy atoms can change the masses markedly.", "The moments are held in their order, which a real crystal may have lost at 300 K. Another order, even of nearly the same energy, can halve or double a heavy mass.", "Values are capped at 50 mₑ. A heavier mass is only rough, and the interpolation's noise can make it far too light.", "r²SCAN puts europium's filled 4f states too high, so the holes here may be theirs where a real crystal's aren't.", "Coordinates of k are in the reciprocal axes of the conventional cell.", "The remaining notes are on the crystal's structure and ground state.", "r²SCAN can make the volume of a compound of divalent Eu 5% too small.", "r²SCAN puts europium's filled 4f states too high, so the real gap may be much wider than r²SCAN's.", "r²SCAN can choose the wrong magnetic order, or give one to a crystal that really has none."], "caution": "Some of these results are doubtful; see the notes after them.", "structure": {"cell": {"a": 10.015, "b": 8.674, "c": 8.081}, "sites": [["Eu", "4a", 0, 0.2409, 0], ["B", "4a", 0, 0.1748, 0.3857], ["B", "8b", 0.135, 0.3573, 0.58], ["B", "8b", 0.2337, 0.2345, 0.3269], ["O", "4a", 0, 0.3104, 0.5041], ["O", "8b", 0.1146, 0.1753, 0.2783], ["O", "8b", 0.1497, 0.2875, 0.7417], ["O", "8b", 0.2429, 0.3163, 0.4706], ["F", "4a", 0, 0.0407, 0.4865], ["F", "8b", 0.132, 0.4796, 0.0959]], "relaxed_in": "r²SCAN", "starting_structure": "a guess, made by putting other elements into another crystal's structure, and relaxing or resizing it with learned potentials"}, "values": {"electron_mass_mₑ": 0.63, "electron_masses_by_direction_mₑ": {"along b": 0.56, "along c": 0.64, "along a": 0.71}, "electron_density_of_states_mass_mₑ": 0.4, "effective_density_of_conduction_states_at_300_K_per_cm3": 6.3e+18, "conduction_bottom_at": "Γ", "distance_to_the_next_conduction_band_of_its_spin_eV": 0.81, "distance_to_the_conduction_bottom_of_the_other_spin_eV": 0.13, "hole_mass_mₑ": "over 50", "hole_masses_by_direction_mₑ": {"along c": "over 50", "along a": "over 50", "along b": "over 50"}, "hole_density_of_states_mass_mₑ": 35, "effective_density_of_valence_states_at_300_K_per_cm3": 5.2e+21, "valence_top_at": "zone-boundary point k = (1, 0, 0)", "distance_to_the_next_valence_band_of_its_spin_eV": 0.0, "distance_to_the_valence_top_of_the_other_spin_eV": "over 3"}, "ground_state": {"method": "r²SCAN", "program": "dft", "energy_above_hull_meV_per_atom": 0, "magnetic_order": "ferromagnetic", "kind_of_order_is_decided_in_this_method": false}, "notes_on_the_results": {"notes": ["The valence band comes within 0.02 eV of its top at Γ too.", "Holes, whose edge lies at the zone-boundary point k = (1, 0, 0): 1900 mₑ along c, 1900 along a and 12000 along b, with a harmonic mean of 2600. Their band comes within 0.02 eV of that edge at Γ, where the gap counts as direct. Their density-of-states mass, that of one band with both spins which would hold as many carriers as all their valleys do, is 35.1 mₑ. At the edge's own wavevector, the next band of its spin lies 0.01 eV lower. Among the states within 0.1 eV of the edge, that vertical distance falls to zero. The other spin's edge lies about 5.68 eV lower.", "The gap of these bands, 1.65 eV, is well under HSE06's, 4.00, so their edges may be other states than the real ones, or have other shapes.", "The remaining notes are on the crystal's structure and ground state.", "The magnetic order is undecided, since the lowest states are too close to rank with confidence.", "The gap depends on the order: in r²SCAN and on the same k-points, another state, with opposed spins and no net moment, has a gap that is 0.06 eV wider."]}, "run_times": {"this_property": ["r²SCAN single point with band energies, 6 runs (32 atoms, 128 k-points, spin-polarised): from 34 s (bands at 1 k-point) to 3.2 min (bands at 320 k-points) on 16 vCPUs (Intel Xeon), summing to 11 min.", "BoltzTraP2, band interpolation and Boltzmann transport (32 atoms, 16 bands, 157 irreducible k-points): 7 s on 4 vCPUs (AMD EPYC).", "Together these used 2.8 vCPU-hours."]}}